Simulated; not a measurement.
{"material": "R-3m Th₃N₄(0001) on Pnma SrZnO₂(001)", "family": "junctions of semiconductors and insulators", "design": {"substrate": "SrZnO2", "film": "Th3N4", "fit": 1}, "method": "One abrupt interface between two stoichiometric slabs in vacuum, at 0 K, with the film strained to the substrate. Indices are on the axes of each space group's standard setting. Each crystal was relaxed beforehand in r²SCAN+rVV10 in VASP. The learned potential PET-MAD ranked its faces and endings, and with D3 chose the arrangement, and but for magnetic metals and some other magnets set the film's thinning and inner displacements and each slab's far face, which DFT holds as they are. r²SCAN+rVV10 in our DFT code (PAW, 480 eV, dipole correction) relaxed up to 6 Å on each side of the interface, and the same atoms of each slab alone, for up to three pairs of endings. The values are those of the pair with the highest work of separation less the cost of its two cuts, which is the potential's less what the bare slabs gain in DFT. Band edges are those of the unstrained bulk crystals in HSE06, plus any spin–orbit shift from r²SCAN in VASP, lined up by the atoms' potentials in each slab's middle, and followed to the interface along any field there.", "check_against_measurements": {"summary": "The valence offsets were compared with published measurements on 103 pairs, whatever face was measured, and the conduction offsets on 40, many of them derived from measured gaps. They were 0.91 and 0.93 eV off (root mean square). Half of the valence offsets were within 0.38 eV, but 19 missed by over 1 eV, and the worst by 3.9 eV. Sorted afterwards, those with a face that is said to be made neutral by a partly filled plane, or with a warning of a field, did no better than predicting no change, and those with a gap of over 6 eV were about 1.2 eV off. The work and the dipole are unchecked. About a fifth of the library was added after this comparison: most of its magnets, ordered alloys and semimetals, every crystal of over 24 atoms, and those with Pr, Nd or a noble gas.", "properties": {"valence offset": {"bar": "missed, with a mean error in a change of 0.92 eV, against a bar of 0.35 and 1.76 for predicting no change", "least_change_taken_as_resolved": "0.95 eV"}, "conduction offset": {"bar": "missed, with a mean error in a change of 0.70 eV, against a bar of 0.35 and 1.42 for predicting no change", "least_change_taken_as_resolved": "0.95 eV"}}}, "known_limit": "Our DFT code often warns that a k-mesh, which is shifted off Γ, lacks the crystal's symmetry. For 107 bulk crystals with that warning, the HSE06 gaps were within 0.1 eV of VASP's. Its effect on the slabs is untested.", "warnings": ["Nothing tests how far the two crystals would react in time, or whether this interface could be grown. Other faces, endings or oxygen contents can give very different values."], "caution": "Some of these results are doubtful; see the notes after them.", "substrate": {"formula": "SrZnO2", "space_group": "Pnma", "lattice_lengths_A": [5.791, 3.333, 11.318], "face": "(001)", "cells_in_the_ending": 1, "outer_planes_before_relaxing": "O, SrZn at 1.0 Å, O₂ at 2.4 Å", "on_the_relaxed_bare_face": "each element's outermost atom lies at a depth of 0.0 Å for O, 0.7 Å for Zn and 1.0 Å for Sr", "hse06_gap_eV": 3.86, "r2scan_rvv10_gap_without_spin_orbit_coupling_eV": 2.74, "spin_orbit_coupling_included": true, "bare_ionisation_energy_eV": 6.43, "bare_electron_affinity_eV": 2.57}, "film": {"formula": "Th3N4", "space_group": "R-3m", "lattice_lengths_A": [3.872, 3.872, 27.299], "face": "(0001)", "cells_in_the_ending": 1, "outer_planes_before_relaxing": "N, Th at 0.6 Å, N at 2.4 Å", "on_the_relaxed_bare_face": "each element's outermost atom lies at a depth of 0.0 Å for N and 0.5 Å for Th", "note": "The lattice lengths are the unstrained crystal's, and the bare levels the strained film's.", "hse06_gap_eV": 2.23, "r2scan_rvv10_gap_without_spin_orbit_coupling_eV": 1.74, "spin_orbit_coupling_included": true, "bare_ionisation_energy_eV": 4.87, "bare_electron_affinity_eV": 2.63}, "fit": "3 cells of Th₃N₄(0001) on 2 of SrZnO₂(001), with [1-100] along [010], in 38.6 Å² and 106 atoms; the film is strained by −0.3% and −0.6% in the plane and +0.5% along its normal", "values": {"valence_offset_eV": 1.56, "conduction_offset_eV": -0.06, "work_of_separation_J_per_m2": 1.74, "shortest_distance_across_A": 2.08, "interface_dipole_eV": -0.0, "alignment": "between types I and II, as the two conduction edges are nearly level"}, "standard_errors": {}, "definitions": {"valence_offset_eV": "The film's valence edge less the substrate's.", "conduction_offset_eV": "The film's conduction edge less the substrate's.", "work_of_separation_J_per_m2": "The energy to part the interface into two relaxed slabs, with the film still strained.", "shortest_distance_across_A": "The shortest distance between an atom of the substrate and one of the film.", "interface_dipole_eV": "How far joining raises the film's levels against the substrate's, from where a common vacuum level puts them."}, "search": ["the learned potential PET-MAD, with D3's dispersion, relaxed 32 placings, and has a work of separation of 1.82 J/m² for this one", "SrZnO₂ ends, before relaxing and in one cell of its face, in O, SrZn at 1.0 Å, O₂ at 2.4 Å", "Th₃N₄ ends, before relaxing and in one cell of its face, in N, Th at 0.6 Å, N at 2.4 Å"], "other_endings": [], "bonding": "shortest distance across 2.08 Å (N–Zn, the film's atom first); contacts within 1.17 times their covalent radii and 0.7 Å of both atoms' shortest: N–Zn 2.6 per nm² at 2.08 Å, Th–O 7.8 per nm² at 2.26–2.85 Å, N–Sr 5.2 per nm² at 2.78–2.83 Å, Th–Sr 2.6 per nm² at 3.36 Å", "structure": {"cell_A": [[-6.666, 0.0, 0.0], [-3.333, -5.791, 0.0], [0.0, 0.0, 53.76]], "symbols": "O Zn Sr O O Sr Zn O O Zn Sr O O Sr Zn O O Zn Sr O O Sr Zn O O Zn Sr O O Sr Zn O O Zn Sr O O Sr Zn O O Zn Sr O O Sr Zn O O Zn Sr O O Sr Zn O O Zn Sr O O Sr Zn O N Th N Th N Th N N Th N Th N Th N N Th N Th N Th N N Th N Th N Th N N Th N Th N Th N N Th N Th N Th N", "substrate_atoms": 64, "positions_from_the_learned_potential_A": [[-4.17, -1.38, 7.24], [-5.83, -1.85, 7.94], [-4.17, -4.91, 8.19], [-5.83, -3.35, 9.24], [-5.83, -0.37, 9.56], [-4.17, -1.89, 10.67], [-5.83, -4.69, 10.8], [-4.16, -4.3, 11.77], [-5.83, -1.5, 12.66], [-4.17, -1.18, 13.68], [-5.83, -4.01, 13.69], [-4.17, -5.5, 14.95], [-4.17, -2.61, 15.12], [-5.83, -1.11, 16.38], [-4.17, -4.08, 16.39], [-5.83, -4.4, 17.41], [-4.17, -1.39, 18.32], [-5.83, -1.71, 19.34], [-4.17, -4.68, 19.35], [-5.83, -3.19, 20.61], [-5.83, -0.29, 20.78], [-4.17, -1.78, 22.03], [-5.83, -4.61, 22.05], [-4.17, -4.29, 23.07], [-5.84, -1.48, 23.99], [-4.17, -1.06, 24.92], [-5.86, -3.9, 25.04], [-4.14, -5.39, 26.24], [-4.15, -2.51, 26.47], [-5.77, -0.96, 27.52], [-4.14, -3.99, 27.7], [-5.84, -4.35, 28.61], [-0.83, -1.38, 7.24], [-2.5, -1.85, 7.94], [-7.5, -4.91, 8.19], [-2.5, -3.35, 9.24], [-2.5, -0.37, 9.56], [-7.5, -1.89, 10.67], [-9.16, -4.69, 10.8], [-7.5, -4.3, 11.77], [-2.5, -1.5, 12.66], [-0.83, -1.18, 13.68], [-2.5, -4.01, 13.69], [-7.5, -5.5, 14.95], [-7.5, -2.61, 15.12], [-2.5, -1.11, 16.38], [-7.5, -4.08, 16.39], [-9.17, -4.4, 17.41], [-0.83, -1.39, 18.32], [-2.5, -1.71, 19.34], [-7.5, -4.68, 19.35], [-2.5, -3.19, 20.61], [-2.5, -0.29, 20.78], [-7.5, -1.78, 22.03], [-9.17, -4.61, 22.05], [-7.5, -4.29, 23.07], [-2.49, -1.45, 23.98], [-0.83, -1.07, 24.95], [-2.48, -3.9, 25.02], [-7.53, -5.4, 26.18], [-7.51, -2.49, 26.43], [-2.53, -0.88, 27.53], [-7.6, -3.51, 28.1], [-2.63, -4.45, 28.88], [-8.7, -4.61, 46.52], [-3.14, -2.68, 45.94], [-7.57, -2.68, 44.11], [-8.7, -4.62, 42.9], [-3.13, -2.68, 41.7], [-7.58, -2.68, 39.85], [-8.69, -4.61, 39.27], [-7.58, -2.68, 37.39], [-8.69, -4.61, 36.81], [-3.14, -2.68, 34.96], [-4.28, -4.58, 33.77], [-8.09, -4.64, 32.32], [-2.93, -2.77, 30.67], [-4.2, -4.68, 31.52], [-5.37, -2.68, 46.52], [-6.48, -0.75, 45.94], [-4.24, -0.75, 44.11], [-5.37, -2.69, 42.9], [-6.46, -0.75, 41.7], [-4.25, -0.75, 39.85], [-5.35, -2.68, 39.27], [-4.25, -0.75, 37.39], [-5.36, -2.68, 36.81], [-6.47, -0.75, 34.96], [-7.55, -2.7, 33.76], [-5.55, -2.33, 32.54], [-6.27, -0.78, 30.86], [-7.65, -2.0, 29.53], [-2.04, -0.75, 46.52], [-6.48, -4.61, 45.94], [-4.24, -4.61, 44.11], [-2.04, -0.76, 42.9], [-6.46, -4.61, 41.7], [-4.25, -4.61, 39.85], [-2.02, -0.75, 39.27], [-4.25, -4.61, 37.39], [-2.02, -0.75, 36.81], [-6.47, -4.61, 34.96], [-4.22, -0.79, 33.81], [-2.26, -1.18, 32.41], [-6.34, -4.93, 30.75], [-4.13, -1.01, 29.84]], "relaxed_positions_A": [[-4.17, -1.38, 7.24], [-5.83, -1.85, 7.94], [-4.17, -4.91, 8.19], [-5.83, -3.35, 9.24], [-5.83, -0.37, 9.56], [-4.17, -1.89, 10.67], [-5.83, -4.69, 10.8], [-4.16, -4.3, 11.77], [-5.83, -1.5, 12.66], [-4.17, -1.18, 13.68], [-5.83, -4.01, 13.69], [-4.17, -5.5, 14.95], [-4.17, -2.61, 15.12], [-5.83, -1.11, 16.38], [-4.17, -4.08, 16.39], [-5.83, -4.4, 17.41], [-4.17, -1.39, 18.32], [-5.83, -1.71, 19.34], [-4.17, -4.68, 19.35], [-5.83, -3.19, 20.61], [-5.83, -0.29, 20.78], [-4.17, -1.78, 22.03], [-5.83, -4.61, 22.05], [-4.17, -4.29, 23.07], [-5.84, -1.51, 23.98], [-4.16, -1.1, 24.93], [-5.86, -3.94, 25.05], [-4.13, -5.42, 26.23], [-4.14, -2.53, 26.47], [-5.77, -1.0, 27.54], [-4.12, -4.02, 27.7], [-5.83, -4.38, 28.54], [-0.83, -1.38, 7.24], [-2.5, -1.85, 7.94], [-7.5, -4.91, 8.19], [-2.5, -3.35, 9.24], [-2.5, -0.37, 9.56], [-7.5, -1.89, 10.67], [-9.16, -4.69, 10.8], [-7.5, -4.3, 11.77], [-2.5, -1.5, 12.66], [-0.83, -1.18, 13.68], [-2.5, -4.01, 13.69], [-7.5, -5.5, 14.95], [-7.5, -2.61, 15.12], [-2.5, -1.11, 16.38], [-7.5, -4.08, 16.39], [-9.17, -4.4, 17.41], [-0.83, -1.39, 18.32], [-2.5, -1.71, 19.34], [-7.5, -4.68, 19.35], [-2.5, -3.19, 20.61], [-2.5, -0.29, 20.78], [-7.5, -1.78, 22.03], [-9.17, -4.61, 22.05], [-7.5, -4.29, 23.07], [-2.49, -1.47, 23.96], [-0.83, -1.11, 24.96], [-2.48, -3.93, 25.01], [-7.53, -5.44, 26.18], [-7.52, -2.52, 26.42], [-2.53, -0.91, 27.56], [-7.63, -3.58, 28.06], [-2.65, -4.47, 28.89], [-8.67, -4.62, 46.55], [-3.11, -2.69, 45.96], [-7.54, -2.69, 44.14], [-8.67, -4.63, 42.92], [-3.1, -2.69, 41.73], [-7.54, -2.69, 39.88], [-8.65, -4.62, 39.29], [-7.55, -2.69, 37.42], [-8.65, -4.62, 36.83], [-3.1, -2.69, 34.98], [-4.24, -4.61, 33.73], [-8.21, -4.63, 32.38], [-2.98, -2.71, 30.71], [-4.25, -4.63, 31.43], [-5.33, -2.69, 46.55], [-6.44, -0.76, 45.96], [-4.21, -0.76, 44.14], [-5.33, -2.7, 42.92], [-6.43, -0.76, 41.73], [-4.21, -0.76, 39.88], [-5.32, -2.69, 39.29], [-4.21, -0.76, 37.42], [-5.32, -2.69, 36.83], [-6.43, -0.76, 34.98], [-7.53, -2.69, 33.8], [-5.52, -2.33, 32.5], [-6.3, -0.73, 30.84], [-7.57, -2.16, 29.59], [-2.0, -0.76, 46.55], [-6.44, -4.62, 45.96], [-4.21, -4.62, 44.14], [-2.0, -0.77, 42.92], [-6.43, -4.62, 41.73], [-4.21, -4.62, 39.88], [-1.98, -0.76, 39.29], [-4.21, -4.62, 37.42], [-1.99, -0.76, 36.83], [-6.43, -4.62, 34.98], [-4.19, -0.78, 33.81], [-2.17, -1.15, 32.46], [-6.43, -4.71, 30.7], [-4.12, -0.93, 29.84]], "largest_force_eV_per_A": 0.051}, "notes_on_the_results": {"warnings": ["The joined cell has rearranged, moving an atom of N in Th₃N₄ by 1.3 Å, and another search could end elsewhere."]}, "run_times": ["structure search with the learned potential PET-MAD and D3 (106 atoms): 154 s on 16 vCPUs (AMD EPYC).", "r²SCAN+rVV10 potentials and edges of a bulk crystal in our DFT code, 2 runs (7 to 16 atoms): 6 to 10 s each on 16 vCPUs (AMD EPYC, Intel Xeon).", "HSE06 band edges of a bulk crystal in our DFT code, 2 runs (7 to 16 atoms): 7 to 8 s each on 16 vCPUs (AMD EPYC).", "r²SCAN+rVV10 relaxation of a slab in our DFT code, 3 runs (42 to 106 atoms): 57 to 438 s each on 16 vCPUs (AMD EPYC).", "r²SCAN+rVV10 single point of a slab in our DFT code, 3 runs (42 to 106 atoms): 22 to 155 s each on 16 vCPUs (AMD EPYC)."]}